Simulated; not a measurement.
{"subject": "Diffusion of Au along the coincidence interface of Rh(111) with O-terminated α-quartz SiO2(0001)", "series": ["Solutes and the host's own atoms diffusing along the coincidence interface of Rh(111) with O-terminated α-quartz SiO2(0001), in which the moving element changes", "Diffusion of Au along interfaces of Rh (fcc), in which the liner or cap changes"], "method": "Plane-wave PAW r²SCAN, at a cutoff of 540 eV, with no spin–orbit coupling, zero-point energy, tunnelling or entropy. The periodic cell has 160 sites and one defect, 9.7 Å from its images. Its size is fixed, as are the atoms at its second interface, 14.8 Å away through the Rh and 11.1 Å on the other side. The perfect crystal's cell has 108 sites, and meshes that are about as dense. A learned potential proposed the defect's forms and the hops between them, some of several atoms at once, from 4.5 Å into the Rh, where heights are negative, to 1.0 Å beyond the interface. The guest wasn't tried on the sites of the SiO2 or inside that, where it may lie lower. An optimiser of ours then relaxed on r²SCAN's forces the forms that might be lowest, and the forms and saddles of the lowest routes, aiming at 0.03 eV/Å, on 6 k-points and with a Gaussian smearing of 0.25 eV. Those runs had no spin. It passed by those of the host's hops that the potential, corrected by the case's DFT results, put about 0.3 eV or more under their route's top. For some lesser hop it found only a path that stays under the route's top, and no saddle. Hops in which atoms pass from site to site in a ring round the cell were left out. Each relaxed hop was traced from end to end, in steps that move no atom by more than about 1 Å, so a short one may have no points but its ends and its top. No frequencies were calculated. Each energy is a single point on 28 k-points, with a search for lower electronic states, extrapolated from a smearing of 0.15 eV. There the program solves a few k-points and interpolates to the rest, and the search's trials take a coarser mesh. The other methods are such single points on r²SCAN's deciding structures, on 28 k-points, scaled to their own volume of Rh: PBEsol (510 eV, lengths × 0.9943) and RPBE (510 eV, lengths × 1.0142). Lengths, charges and moments are r²SCAN's. A route is a chain of hops that carries Au on without end, at least partly along the named direction, and its migration barrier is its highest point over that defect's lowest form. A guest and its vacancy or extra atom travel together, within about half the cell's width, so routes on which they part are left out. Each activation energy counts from the lowest state in its own cell, so where the interface binds the mover it can have a higher one than the crystal and still carry more. An activation energy adds the cost of forming that defect from the lowest state of Au in the same cell, with the host's atoms taken from or given to the perfect crystal.", "known_errors": "In random cases without a gap, a second search, twice as hard and on another potential, changed the easiest direction's value by 0.03 eV on average (2% of the mean value), and by over 0.1 eV in 4 of 32, and the other direction's by 0.02 eV on average (1% of the mean value), and by over 0.1 eV in 3 of 32. In tests, mostly of metals' grain boundaries, a new search in a cell of about twice the area changed the easiest direction's value by 0.15 eV on average (8% of the mean value), and by over 0.1 eV in 7 of 12, and the other direction's by 0.13 eV on average (6% of the mean value), and by over 0.1 eV in 3 of 11. One ordered boundary or interface at 0 K isn't a real one, which is more disordered and has many routes.", "lab_check": "This sort missed its lab check, of activation energies along wires' interfaces. Differences between liners or caps were off by 0.39 eV, or 128% of their measured size. Real liners and caps are often amorphous, and ours are crystals.", "clean_interface": {"method": "r²SCAN", "surface_cells_of_wire_and_partner": [13, 4], "angle_between_their_shortest_lattice_vectors_deg": 13.9, "wire_strain_percent": 0, "partner_principal_strains_percent": [-1.5, -1.5], "wire_thickness_A": 14.8, "partner_thickness_A": 11.1, "wire_atoms_in_a_full_layer": 13, "wire_atoms_added_at_the_interface": 1, "wires_outer_layers": [{"atoms": 1, "spacing_from_the_partners_first_layer_A": -0.61}, {"atoms": 13, "spacing_from_the_partners_first_layer_A": 1.71}], "pairs_across_the_interface": {"Rh-O": {"shortest_A": 1.97, "within_2.5_A": {"pairs_per_nm2": 20.9, "mean_A": 2.13}}, "Rh-Si": {"shortest_A": 2.73, "within_3.04_A": {"pairs_per_nm2": 3.7, "mean_A": 2.9}}}, "work_of_parting_one_layer_within_the_wire_J_m2": 4.72, "found_by": "learned potentials' searches over translations and the number of the wire's atoms, with the lowest forms relaxed in r²SCAN. The orientation and termination were chosen, and the interface was kept sharp."}, "in_the_perfect_crystal": [{"defect": "Au on a site", "searched": {"PET-MAD": {"starts": 5, "forms": 1}, "r²SCAN": {"forms": 1}}, "forms": [{"form": "A", "Au": {"neighbours_A": {"Rh": [2.73, 2.73, 2.73, 2.73, 2.73, 2.73, 2.73, 2.73, 2.73, 2.73, 2.73, 2.73]}, "next_atom_beyond_those_A": 3.8, "Voronoi_volume_A3": 14.4, "from_the_nearest_Rh_site_A": 0.0, "Bader_charge_e": -0.27}, "over_the_lowest_form_eV": {"r²SCAN": 0.0}}], "lowest_form_over_the_lowest_state_of_Au_here_eV": {"r²SCAN": 0.0, "PBEsol": 0.0, "RPBE": 0.0}}, {"defect": "Au in place of Rh, with one Rh vacancy", "searched": {"PET-MAD": {"starts": 20, "forms": 5, "paths": 8}, "r²SCAN": {"forms": 2, "paths": 2, "further_tops_looked_at": 1}}, "forms": [{"form": "A", "Au": {"neighbours_A": {"Rh": [2.68, 2.68, 2.68, 2.68, 2.72, 2.72, 2.76, 2.76, 2.77, 2.77, 2.83]}, "next_atom_beyond_those_A": 3.69, "Voronoi_volume_A3": 15.6, "from_the_nearest_Rh_site_A": 0.11, "Bader_charge_e": -0.27}, "emptiest_Rh_site_before_it_was_emptied": {"neighbours_A": {"Rh": [2.69, 2.69, 2.69, 2.69, 2.69, 2.69, 2.69, 2.69, 2.69, 2.69, 2.69, 2.69]}, "next_atom_beyond_those_A": 3.8, "Voronoi_volume_A3": 13.7}, "nearest_atom_to_that_site_now_A": 2.58, "Au_to_that_A": 2.58, "over_the_lowest_form_eV": {"r²SCAN": 0.0}}, {"form": "B", "Au": {"neighbours_A": {"Rh": [2.73, 2.73, 2.73, 2.73, 2.73, 2.73, 2.73, 2.73, 2.74, 2.74, 2.75, 2.75]}, "next_atom_beyond_those_A": 3.79, "Voronoi_volume_A3": 14.4, "from_the_nearest_Rh_site_A": 0.01, "Bader_charge_e": -0.28}, "emptiest_Rh_site_before_it_was_emptied": {"neighbours_A": {"Rh": [2.69, 2.69, 2.69, 2.69, 2.69, 2.69, 2.69, 2.69, 2.69, 2.69, 2.69, 2.69]}, "next_atom_beyond_those_A": 3.8, "Voronoi_volume_A3": 13.7}, "nearest_atom_to_that_site_now_A": 2.61, "Au_to_that_A": 4.64, "over_the_lowest_form_eV": {"r²SCAN": 0.19}}], "lowest_form_over_the_lowest_state_of_Au_here_eV": {"r²SCAN": 1.56, "PBEsol": 1.79, "RPBE": 1.46}, "main_hops": [{"hop": 1, "between_forms": ["A", "A"], "atoms_that_move_A": [["Au", 2.48]], "Au_at_the_top": {"neighbours_A": {"Rh": [2.52, 2.52, 2.52, 2.52, 2.95, 2.95, 2.95, 2.95]}, "next_atom_beyond_those_A": 3.53, "Voronoi_volume_A3": 17.9, "Bader_charge_e": -0.18}, "top_over_its_two_ends_eV": {"r²SCAN": [1.28, 1.28]}, "top_over_the_lowest_form_eV": {"r²SCAN": 1.28}}, {"hop": 2, "between_forms": ["A", "B"], "atoms_that_move_A": [["Rh", 2.57]], "Rh_at_the_top": {"neighbours_A": {"Rh": [2.46, 2.46, 2.46, 2.47, 2.89, 2.9, 2.91, 2.93]}, "next_atom_beyond_those_A": 3.46, "Voronoi_volume_A3": 17.2, "Bader_charge_e": 0.08}, "top_over_its_two_ends_eV": {"r²SCAN": [1.88, 1.69]}, "top_over_the_lowest_form_eV": {"r²SCAN": 1.88}}], "lowest_route_in_any_direction": {"hops_in_a_repeat": 7, "repeat_A": 2.69, "highest_hop": 2, "migration_barrier_eV": {"r²SCAN": 1.88, "PBEsol": 2.02, "RPBE": 1.74}}}, {"defect": "Au as an interstitial, or on a site beside an interstitial Rh atom", "not_calculated": "The learned potential put this defect's forms, and any routes that it found, over 1 eV above another's."}], "at_the_interface": [{"defect": "Au on a site", "searched": {"PET-MAD": {"starts": 42, "forms": 26}, "r²SCAN": {"forms": 1}}, "forms": [{"form": "A", "Au": {"height_A": -0.78, "neighbours_A": {"Rh": [2.71, 2.71, 2.72, 2.75, 2.76, 2.76, 2.79, 2.81, 2.82], "O": [2.95, 3.14, 3.26, 3.29], "Si": [3.32]}, "next_atom_beyond_those_A": 3.66, "Voronoi_volume_A3": 16.9, "from_the_nearest_Rh_site_A": 0.18, "Bader_charge_e": -0.14}, "host_atoms_well_off_their_sites": 1, "over_the_lowest_form_eV": {"r²SCAN": 0.0}}], "lowest_form_over_the_lowest_state_of_Au_here_eV": {"r²SCAN": 0.0, "PBEsol": 0.3, "RPBE": 0.44}}, {"defect": "Au in place of Rh, with one Rh vacancy", "searched": {"PET-MAD": {"starts": 292, "forms": 337, "paths": 444}, "r²SCAN": {"forms": 28, "paths": 17, "further_tops_looked_at": 20}}, "forms": [{"form": "A", "Au": {"height_A": -0.76, "neighbours_A": {"Rh": [2.7, 2.71, 2.72, 2.74, 2.76, 2.76, 2.79, 2.8, 2.84], "O": [2.86, 3.19, 3.21, 3.27, 3.36], "Si": [3.32]}, "next_atom_beyond_those_A": 3.77, "Voronoi_volume_A3": 16.5, "from_the_nearest_Rh_site_A": 0.19, "Bader_charge_e": -0.11}, "emptiest_Rh_site_before_it_was_emptied": {"height_A": 1.38, "neighbours_A": {"O": [1.97, 2.06, 2.07, 2.1]}, "next_atom_beyond_those_A": 2.46, "Voronoi_volume_A3": 12.4}, "nearest_atom_to_that_site_now_A": 1.92, "Au_to_that_A": 4.84, "host_atoms_well_off_their_sites": 1, "over_the_lowest_form_eV": {"r²SCAN": 0.0}}, {"form": "B", "Au": {"height_A": -0.82, "neighbours_A": {"Rh": [2.66, 2.72, 2.73, 2.75, 2.77, 2.77, 2.84, 2.85], "O": [2.9, 3.19, 3.32, 3.34]}, "next_atom_beyond_those_A": 3.39, "Voronoi_volume_A3": 18.4, "from_the_nearest_Rh_site_A": 0.21, "Bader_charge_e": -0.12}, "emptiest_Rh_site_before_it_was_emptied": {"height_A": -1.03, "neighbours_A": {"O": [2.17, 2.79], "Rh": [2.56, 2.61, 2.63, 2.64, 2.65, 2.68, 2.69, 2.71, 2.79], "Si": [3.04]}, "next_atom_beyond_those_A": 3.39, "Voronoi_volume_A3": 13.6}, "nearest_atom_to_that_site_now_A": 2.38, "Au_to_that_A": 2.54, "host_atoms_well_off_their_sites": 1, "over_the_lowest_form_eV": {"r²SCAN": 0.05}}, {"form": "C", "Au": {"height_A": -0.88, "neighbours_A": {"O": [2.23, 2.42], "Rh": [2.71, 2.72, 2.73, 2.73, 2.74, 2.77, 2.78, 2.83]}, "next_atom_beyond_those_A": 3.37, "Voronoi_volume_A3": 14.9, "from_the_nearest_Rh_site_A": 0.17, "Bader_charge_e": 0.1}, "emptiest_Rh_site_before_it_was_emptied": {"height_A": -1.03, "neighbours_A": {"O": [2.17, 2.79], "Rh": [2.56, 2.61, 2.63, 2.64, 2.65, 2.68, 2.69, 2.71, 2.79], "Si": [3.04]}, "next_atom_beyond_those_A": 3.39, "Voronoi_volume_A3": 13.6}, "nearest_atom_to_that_site_now_A": 2.4, "Au_to_that_A": 2.74, "host_atoms_well_off_their_sites": 1, "over_the_lowest_form_eV": {"r²SCAN": 1.1}}, {"form": "D", "Au": {"height_A": -0.78, "neighbours_A": {"O": [2.11]}, "next_atom_beyond_those_A": 2.68, "Voronoi_volume_A3": 15.4, "from_the_nearest_Rh_site_A": 0.27, "Bader_charge_e": 0.12}, "emptiest_Rh_site_before_it_was_emptied": {"height_A": -1.0, "neighbours_A": {"O": [2.17]}, "next_atom_beyond_those_A": 2.61, "Voronoi_volume_A3": 13.4}, "nearest_atom_to_that_site_now_A": 2.43, "Au_to_that_A": 2.43, "host_atoms_well_off_their_sites": 1, "over_the_lowest_form_eV": {"r²SCAN": 1.19}}, {"form": "E", "Au": {"height_A": -0.91, "neighbours_A": {"O": [2.34, 2.73], "Rh": [2.62, 2.67, 2.68, 2.73, 2.73, 2.77, 2.79, 2.86], "Si": [2.98]}, "next_atom_beyond_those_A": 3.38, "Voronoi_volume_A3": 15.7, "from_the_nearest_Rh_site_A": 0.23, "Bader_charge_e": -0.02}, "emptiest_Rh_site_before_it_was_emptied": {"height_A": -0.73, "neighbours_A": {"O": [2.08, 2.11]}, "next_atom_beyond_those_A": 2.65, "Voronoi_volume_A3": 13.0}, "nearest_atom_to_that_site_now_A": 1.95, "Au_to_that_A": 2.59, "host_atoms_well_off_their_sites": 1, "over_the_lowest_form_eV": {"r²SCAN": 1.3}}, {"form": "F", "Au": {"height_A": -0.86, "neighbours_A": {"O": [2.32, 2.37], "Rh": [2.69, 2.7, 2.7, 2.7, 2.74, 2.87, 2.88, 2.88]}, "next_atom_beyond_those_A": 3.31, "Voronoi_volume_A3": 16.0, "from_the_nearest_Rh_site_A": 0.26, "Bader_charge_e": 0.1}, "emptiest_Rh_site_before_it_was_emptied": {"height_A": -0.92, "neighbours_A": {"O": [2.27], "Rh": [2.61, 2.65, 2.67, 2.67, 2.68, 2.7, 2.71, 2.73, 2.77]}, "next_atom_beyond_those_A": 3.11, "Voronoi_volume_A3": 14.8}, "nearest_atom_to_that_site_now_A": 2.44, "Au_to_that_A": 2.52, "host_atoms_well_off_their_sites": 1, "over_the_lowest_form_eV": {"r²SCAN": 1.33}}], "lowest_form_over_the_lowest_state_of_Au_here_eV": {"r²SCAN": 0.19, "PBEsol": 0.0, "RPBE": 0.0}, "main_hops": [{"hop": 1, "between_forms": ["E", "C"], "atoms_that_move_A": [["Au", 2.55]], "Au_at_the_top": {"height_A": -0.74, "neighbours_A": {"O": [2.1], "Rh": [2.47, 2.55, 2.55]}, "next_atom_beyond_those_A": 2.84, "Voronoi_volume_A3": 17.8, "Bader_charge_e": 0.14}, "top_over_its_two_ends_eV": {"r²SCAN": [0.7, 0.9]}, "top_over_the_lowest_form_eV": {"r²SCAN": 2.0}}, {"hop": 2, "between_forms": ["one that isn't listed", "D"], "atoms_that_move_A": [["Rh", 2.53]], "Rh_at_the_top": {"height_A": -0.85, "neighbours_A": {"O": [2.33], "Rh": [2.41, 2.51, 2.53]}, "next_atom_beyond_those_A": 2.85, "Voronoi_volume_A3": 18.1, "Bader_charge_e": 0.33, "moment_muB": 0.91}, "top_over_the_lowest_form_eV": {"r²SCAN": 2.51}}, {"hop": 3, "between_forms": ["C", "one that isn't listed"], "atoms_that_move_A": [["Rh", 2.43]], "Rh_at_the_top": {"height_A": -1.12, "neighbours_A": {"O": [2.01], "Rh": [2.39, 2.39, 2.52, 2.68, 2.75]}, "next_atom_beyond_those_A": 3.09, "Voronoi_volume_A3": 15.8, "Bader_charge_e": 0.32}, "top_over_the_lowest_form_eV": {"r²SCAN": 2.55}}, {"hop": 4, "between_forms": ["D", "F"], "atoms_that_move_A": [["Rh", 2.58]], "Rh_at_the_top": {"height_A": -0.53, "neighbours_A": {"O": [2.03, 2.07]}, "next_atom_beyond_those_A": 2.44, "Voronoi_volume_A3": 17.3, "Bader_charge_e": 0.56, "moment_muB": 0.57}, "top_over_its_two_ends_eV": {"r²SCAN": [1.43, 1.29]}, "top_over_the_lowest_form_eV": {"r²SCAN": 2.62}}, {"hop": 5, "between_forms": ["one that isn't listed", "E"], "atoms_that_move_A": [["Rh", 2.78]], "Rh_at_the_top": {"height_A": -1.07, "neighbours_A": {"O": [2.14], "Rh": [2.36, 2.46, 2.66, 2.66], "Au": [2.58]}, "next_atom_beyond_those_A": 3.11, "Voronoi_volume_A3": 17.1, "Bader_charge_e": 0.31}, "top_over_the_lowest_form_eV": {"r²SCAN": 2.63}}], "lowest_route_along_[-101]": {"highest_hop": 5, "migration_barrier_eV": {"r²SCAN": 2.63, "PBEsol": 3.3, "RPBE": 2.87}}, "lowest_route_along_[1-21]": {"highest_hop": 5, "migration_barrier_eV": {"r²SCAN": 2.63, "PBEsol": 3.3, "RPBE": 2.87}}}, {"defect": "Au as an interstitial, or on a site beside an interstitial Rh atom", "searched": {"PET-MAD": {"starts": 317, "forms": 167, "paths": 778}, "r²SCAN": {"forms": 26, "paths": 15, "further_tops_looked_at": 25}}, "forms": [{"form": "A", "Au": {"height_A": -0.83, "neighbours_A": {"Rh": [2.61, 2.72, 2.72, 2.74, 2.76, 2.77, 2.77, 2.79, 2.82, 2.83]}, "next_atom_beyond_those_A": 3.23, "Voronoi_volume_A3": 16.6, "from_the_nearest_Rh_site_A": 0.13, "Bader_charge_e": -0.23}, "Rh_atom_farthest_off_a_site": {"height_A": 1.07, "neighbours_A": {"O": [1.99, 2.01]}, "next_atom_beyond_those_A": 2.26, "Voronoi_volume_A3": 12.9, "from_the_nearest_Rh_site_A": 2.24}, "Au_to_that_A": 2.61, "host_atoms_well_off_their_sites": 2, "over_the_lowest_form_eV": {"r²SCAN": 0.0}}, {"form": "B", "Au": {"height_A": 1.04, "neighbours_A": {"O": [2.13, 2.48], "Rh": [2.49, 2.66, 2.74], "Si": [2.74]}, "next_atom_beyond_those_A": 2.89, "Voronoi_volume_A3": 15.9, "from_the_nearest_Rh_site_A": 2.32, "Bader_charge_e": 0.21}, "host_atoms_well_off_their_sites": 2, "over_the_lowest_form_eV": {"r²SCAN": 1.26}}, {"form": "C", "Au": {"height_A": 1.18, "neighbours_A": {"O": [1.98, 1.98]}, "next_atom_beyond_those_A": 2.54, "Voronoi_volume_A3": 13.8, "from_the_nearest_Rh_site_A": 2.41, "Bader_charge_e": 0.57}, "host_atoms_well_off_their_sites": 3, "over_the_lowest_form_eV": {"r²SCAN": 1.29}}], "lowest_form_over_the_lowest_state_of_Au_here_eV": {"r²SCAN": 1.04, "PBEsol": 1.66, "RPBE": 1.82}, "main_hops": [{"hop": 1, "between_forms": ["B", "C"], "atoms_that_move_A": [["Au", 3.22], ["O", 1.12], ["O", 0.87]], "Au_at_the_top": {"height_A": 0.94, "neighbours_A": {"O": [2.24, 2.32, 2.6, 2.72, 2.73], "Rh": [2.41, 2.74, 2.82], "Si": [2.82]}, "next_atom_beyond_those_A": 2.87, "Voronoi_volume_A3": 14.1, "Bader_charge_e": 0.3}, "top_over_its_two_ends_eV": {"r²SCAN": [1.04, 1.01]}, "top_over_the_lowest_form_eV": {"r²SCAN": 2.3}}], "lowest_route_along_[-101]": {"hops_in_a_repeat": 3, "repeat_A": {"[-101]": 6.72, "[1-21]": 6.98}, "highest_hop": 1, "migration_barrier_eV": {"r²SCAN": 2.3, "PBEsol": 2.05, "RPBE": 1.76}}, "lowest_route_along_[1-21]": {"hops_in_a_repeat": 3, "repeat_A": {"[-101]": 6.72, "[1-21]": 6.98}, "highest_hop": 1, "migration_barrier_eV": {"r²SCAN": 2.3, "PBEsol": 2.05, "RPBE": 1.76}}}], "result": {"in the perfect crystal": {"carried_in_r²SCAN_by": "Au in place of Rh, with one Rh vacancy", "activation_energy_eV": {"r²SCAN": 3.44, "PBEsol": 3.81, "RPBE": 3.19}}, "along [-101]": {"carried_in_r²SCAN_by": "Au in place of Rh, with one Rh vacancy", "activation_energy_eV": {"r²SCAN": 2.82, "PBEsol": 3.3, "RPBE": 2.87}}, "along [1-21]": {"carried_in_r²SCAN_by": "Au in place of Rh, with one Rh vacancy", "activation_energy_eV": {"r²SCAN": 2.82, "PBEsol": 3.3, "RPBE": 2.87}}, "segregation_energy_eV_negative_if_bound": {"r²SCAN": -0.87, "PBEsol": -1.15, "RPBE": -1.28}, "easiest_top_over_the_lowest_state_in_the_perfect_crystal_eV": {"r²SCAN": 1.95, "PBEsol": 2.15, "RPBE": 1.59}, "easiest_direction_less_the_perfect_crystal_eV": {"r²SCAN": -0.62, "PBEsol": -0.5, "RPBE": -0.32}, "agreement": "The methods agree on the sign. In r²SCAN, PBEsol and RPBE the activation energy is lower along the interface. They span 0.30 eV, or 48% of the largest.", "with_the_segregation_energy_counted": {"about": "That difference plus the segregation energy is the change in the activation energy of the flux of Au, while it's dilute and in equilibrium with the perfect crystal. A strongly bound one soon fills its sites, and then gains less.", "easiest_direction_less_the_perfect_crystal_eV": {"r²SCAN": -1.48, "PBEsol": -1.66, "RPBE": -1.61}, "agreement": "The methods agree on the sign. In r²SCAN, PBEsol and RPBE that flux has a lower activation energy along the interface. They span 0.18 eV, or 11% of the largest."}, "log10_rates": {"about": "The common logarithm of (kT/h) exp(−E/kT), per second, with that activation energy as E. The prefactor is assumed, and entropies and correlation are left out, so it may be off by a few powers of ten.", "at_100_C": {"easiest direction": {"r²SCAN": -25.2, "PBEsol": -31.7, "RPBE": -25.9, "spread": 6.5}, "perfect crystal": {"r²SCAN": -33.6, "PBEsol": -38.6, "RPBE": -30.2, "spread": 8.4}}, "at_400_C": {"easiest direction": {"r²SCAN": -8.0, "PBEsol": -11.6, "RPBE": -8.3, "spread": 3.6}, "perfect crystal": {"r²SCAN": -12.6, "PBEsol": -15.4, "RPBE": -10.7, "spread": 4.7}}}}, "structures": {"of": "Au in place of Rh, with one Rh vacancy, at the interface, relaxed in r²SCAN", "cell_A": [[9.4058, 2.3273, 0.0], [-6.7184, 6.982, 0.0], [1.2485, 0.1723, 25.9086]], "interface_at_z_A": 12.95, "symbols": "Si Si Si Si O O O O O O O O Rh Rh Rh Rh Rh Rh Rh Rh Rh Rh Rh Rh Rh O O O O O O O O Si Si Si Si O O O O O O O O Si Si Si Si O O O O O O O O Si Si Si Si O O O O O O O O Si Si Si Si O O O O O O O O Rh Rh Rh Rh Rh Rh Rh Rh Rh Rh Rh Rh Rh Rh Rh Rh Rh Rh Rh Rh Rh Rh Rh Rh Rh Rh Rh Rh Rh Rh Rh Rh Rh Rh Rh Rh Rh Rh Rh Rh Rh Rh Rh Rh Rh Rh Rh Rh Rh Rh Rh Rh Rh Rh Rh Rh Rh Rh Rh Rh Rh Rh Rh Rh Rh Rh Rh Rh Rh Rh Rh Rh Rh Rh Rh Rh Rh Au", "lowest_form_A": [[6.76, 2.8, 22.11], [3.54, 5.82, 22.06], [2.09, 1.31, 22.21], [-1.37, 5.14, 22.06], [6.55, 1.61, 23.21], [3.37, 4.38, 22.75], [-4.51, 6.91, 23.08], [-1.42, 3.8, 22.94], [-1.53, 6.42, 23.09], [1.36, 2.38, 23.24], [3.61, 6.9, 23.31], [6.4, 4.16, 22.87], [-2.98, 6.44, 24.56], [2.43, 1.87, 24.94], [1.06, 4.14, 24.84], [-0.33, 6.39, 24.82], [5.12, 1.81, 24.82], [3.71, 4.15, 24.73], [2.33, 6.46, 24.86], [1.05, 8.77, 24.84], [6.4, 4.16, 24.82], [5.03, 6.44, 24.83], [3.72, 8.83, 24.82], [-0.25, 1.8, 24.83], [-1.66, 4.07, 24.86], [5.1, 1.34, 13.66], [1.15, 3.98, 13.78], [9.22, 1.7, 14.0], [5.49, 5.97, 13.6], [0.27, 6.41, 13.79], [3.98, 3.67, 13.76], [-4.09, 6.18, 14.09], [7.93, 4.04, 14.0], [1.03, 5.33, 14.74], [4.46, 2.43, 14.71], [-3.71, 4.78, 14.79], [8.87, 3.04, 14.85], [5.6, 3.04, 15.67], [2.45, 5.91, 15.24], [0.78, 1.52, 15.35], [-2.2, 4.87, 15.36], [0.26, 4.93, 16.09], [3.35, 1.71, 15.62], [4.85, 6.53, 16.03], [8.13, 2.53, 16.19], [6.64, 2.53, 16.79], [3.39, 6.08, 16.55], [1.97, 1.45, 16.43], [-1.24, 4.7, 16.64], [-0.5, 8.03, 17.23], [3.42, 4.68, 17.36], [-4.83, 7.0, 17.2], [-1.34, 3.2, 17.25], [-1.53, 5.75, 17.84], [1.85, 2.58, 17.58], [2.95, 7.24, 17.58], [6.59, 3.51, 18.07], [-0.98, 7.13, 18.48], [2.57, 3.78, 18.4], [3.73, 8.47, 18.3], [7.3, 4.88, 18.52], [-2.17, 7.85, 19.3], [1.41, 4.62, 19.14], [9.28, 2.34, 19.03], [6.16, 5.89, 19.0], [0.28, 6.93, 19.48], [3.57, 3.26, 19.55], [4.74, 7.99, 19.46], [-1.07, 2.3, 19.75], [1.05, 5.74, 20.24], [4.36, 2.1, 20.34], [5.68, 6.89, 20.16], [9.1, 3.31, 20.3], [5.8, 2.62, 20.83], [2.36, 6.26, 21.03], [1.17, 1.3, 20.89], [-2.48, 5.28, 20.9], [0.08, 5.14, 21.38], [3.56, 1.65, 21.67], [4.91, 6.01, 21.25], [8.27, 2.68, 21.54], [-2.9, 5.52, 1.06], [2.52, 0.87, 1.05], [1.17, 3.21, 1.12], [-0.2, 5.52, 1.04], [-1.53, 7.84, 1.12], [3.84, 3.2, 1.04], [2.5, 5.52, 1.12], [1.17, 7.86, 1.05], [6.53, 3.21, 1.04], [5.16, 5.52, 1.05], [3.86, 7.86, 1.06], [-0.18, 0.85, 1.11], [-1.55, 3.2, 1.11], [-1.53, 4.72, 3.29], [-2.85, 7.06, 3.3], [2.52, 2.4, 3.26], [1.17, 4.74, 3.28], [-0.18, 7.05, 3.26], [5.21, 2.4, 3.29], [3.86, 4.73, 3.27], [2.52, 7.05, 3.3], [7.89, 2.4, 3.26], [6.55, 4.72, 3.28], [-4.21, 4.74, 3.25], [-5.54, 7.06, 3.26], [-0.17, 2.4, 3.28], [-0.16, 3.96, 5.47], [-1.5, 6.28, 5.48], [3.87, 1.63, 5.48], [2.53, 3.96, 5.47], [1.2, 6.29, 5.48], [6.56, 1.63, 5.47], [5.21, 3.95, 5.48], [3.87, 6.29, 5.49], [2.53, 8.61, 5.48], [7.91, 3.95, 5.47], [-2.85, 3.95, 5.48], [-4.19, 6.28, 5.48], [1.19, 1.63, 5.47], [1.19, 3.18, 7.67], [-0.13, 5.52, 7.65], [-1.48, 7.83, 7.68], [3.88, 3.18, 7.69], [2.54, 5.5, 7.71], [1.21, 7.84, 7.68], [6.58, 3.18, 7.68], [5.23, 5.51, 7.65], [3.89, 7.84, 7.68], [-0.14, 0.86, 7.67], [-1.48, 3.19, 7.69], [-2.82, 5.5, 7.68], [2.54, 0.85, 7.69], [2.57, 2.39, 9.86], [1.24, 4.7, 9.9], [-0.12, 7.05, 9.82], [5.24, 2.4, 9.82], [3.88, 4.72, 9.88], [2.58, 7.04, 9.92], [7.93, 2.38, 9.92], [6.57, 4.7, 9.88], [5.25, 7.05, 9.84], [-5.51, 7.02, 9.87], [-0.15, 2.39, 9.85], [-1.45, 4.71, 9.9], [-2.82, 7.02, 9.88], [3.95, 1.57, 11.94], [2.57, 4.02, 12.28], [1.21, 6.35, 11.99], [6.54, 1.66, 12.05], [5.22, 3.95, 12.0], [3.96, 6.32, 12.06], [2.53, 8.6, 12.06], [7.9, 3.96, 12.05], [-2.76, 3.96, 11.99], [-4.11, 6.26, 12.1], [-0.11, 3.98, 12.04], [-1.43, 6.26, 12.04], [1.25, 1.6, 12.19]], "top_of_the_easiest_route_A": [[6.76, 2.8, 22.11], [3.54, 5.82, 22.06], [2.09, 1.31, 22.21], [-1.37, 5.14, 22.06], [6.55, 1.61, 23.21], [3.37, 4.38, 22.75], [-4.51, 6.91, 23.08], [-1.42, 3.8, 22.94], [-1.53, 6.42, 23.09], [1.36, 2.38, 23.24], [3.61, 6.9, 23.31], [6.4, 4.16, 22.87], [-2.98, 6.44, 24.56], [2.43, 1.87, 24.94], [1.06, 4.14, 24.84], [-0.33, 6.39, 24.82], [5.12, 1.81, 24.82], [3.71, 4.15, 24.73], [2.33, 6.46, 24.86], [1.05, 8.77, 24.84], [6.4, 4.16, 24.82], [5.03, 6.44, 24.83], [3.72, 8.83, 24.82], [-0.25, 1.8, 24.83], [-1.66, 4.07, 24.86], [5.6, 1.4, 13.99], [1.09, 3.96, 13.77], [9.49, 1.85, 13.96], [5.42, 5.99, 13.66], [0.56, 6.5, 14.13], [4.01, 3.42, 13.61], [-3.58, 6.22, 14.25], [8.12, 4.18, 13.94], [1.28, 5.2, 14.82], [4.62, 2.49, 14.78], [-3.56, 4.69, 14.84], [9.01, 3.14, 14.81], [5.59, 3.29, 15.79], [2.76, 5.66, 15.27], [0.89, 1.6, 15.42], [-1.94, 4.65, 15.32], [0.49, 4.85, 16.2], [3.51, 1.69, 15.65], [5.05, 6.56, 16.15], [8.15, 2.62, 16.09], [6.71, 2.64, 16.78], [3.57, 6.08, 16.61], [2.11, 1.5, 16.46], [-1.01, 4.62, 16.71], [-0.46, 8.12, 17.17], [3.6, 4.8, 17.58], [-4.73, 7.08, 17.26], [-1.19, 3.19, 17.37], [-1.44, 5.81, 17.72], [2.02, 2.67, 17.56], [3.01, 7.34, 17.46], [6.71, 3.52, 18.13], [-0.92, 7.2, 18.41], [2.65, 3.84, 18.47], [3.76, 8.53, 18.28], [7.37, 4.9, 18.61], [-2.13, 7.88, 19.24], [1.43, 4.64, 19.14], [9.3, 2.38, 19.0], [6.23, 5.94, 19.0], [0.32, 6.96, 19.42], [3.57, 3.27, 19.65], [4.72, 7.97, 19.45], [-1.05, 2.32, 19.86], [1.06, 5.77, 20.23], [4.38, 2.07, 20.35], [5.68, 6.9, 20.16], [9.12, 3.3, 20.33], [5.82, 2.59, 20.82], [2.36, 6.28, 21.03], [1.19, 1.27, 20.88], [-2.51, 5.3, 20.92], [0.06, 5.18, 21.34], [3.58, 1.6, 21.67], [4.9, 5.99, 21.23], [8.28, 2.64, 21.54], [-2.92, 5.53, 1.05], [2.51, 0.88, 1.05], [1.16, 3.22, 1.11], [-0.22, 5.52, 1.03], [-1.54, 7.84, 1.12], [3.82, 3.21, 1.03], [2.48, 5.53, 1.12], [1.15, 7.87, 1.05], [6.52, 3.22, 1.04], [5.14, 5.53, 1.05], [3.84, 7.86, 1.06], [-0.2, 0.86, 1.11], [-1.56, 3.21, 1.11], [-1.56, 4.74, 3.28], [-2.88, 7.07, 3.29], [2.49, 2.42, 3.25], [1.13, 4.76, 3.28], [-0.21, 7.06, 3.26], [5.18, 2.42, 3.28], [3.83, 4.75, 3.26], [2.48, 7.07, 3.3], [7.86, 2.41, 3.25], [6.52, 4.74, 3.26], [-4.24, 4.76, 3.24], [-5.58, 7.07, 3.26], [-0.2, 2.42, 3.27], [-0.2, 3.99, 5.46], [-1.54, 6.3, 5.47], [3.83, 1.65, 5.46], [2.49, 3.98, 5.45], [1.15, 6.32, 5.47], [6.51, 1.66, 5.47], [5.17, 3.98, 5.45], [3.82, 6.31, 5.49], [2.48, 8.64, 5.48], [7.85, 3.98, 5.47], [-2.9, 3.98, 5.48], [-4.24, 6.3, 5.46], [1.14, 1.65, 5.45], [1.13, 3.22, 7.64], [-0.19, 5.55, 7.66], [-1.55, 7.87, 7.68], [3.83, 3.22, 7.64], [2.48, 5.54, 7.71], [1.15, 7.87, 7.67], [6.53, 3.22, 7.67], [5.18, 5.54, 7.65], [3.82, 7.86, 7.68], [-0.2, 0.89, 7.67], [-1.53, 3.22, 7.66], [-2.89, 5.54, 7.67], [2.46, 0.88, 7.63], [2.47, 2.43, 9.72], [1.15, 4.76, 9.9], [-0.2, 7.1, 9.82], [5.18, 2.46, 9.82], [3.82, 4.75, 9.87], [2.48, 7.06, 9.95], [7.87, 2.42, 9.92], [6.53, 4.74, 9.86], [5.15, 7.09, 9.83], [-5.58, 7.09, 9.91], [-0.19, 2.42, 9.87], [-1.53, 4.73, 9.89], [-2.93, 7.09, 9.8], [1.45, 3.01, 11.88], [1.08, 6.4, 12.08], [6.47, 1.71, 12.06], [5.19, 4.0, 11.97], [3.83, 6.34, 12.04], [2.5, 8.67, 12.04], [7.9, 4.03, 12.01], [-2.94, 4.0, 11.95], [-4.27, 6.3, 12.08], [-0.5, 4.24, 12.41], [-1.6, 6.4, 11.88], [-1.48, 6.48, 14.34], [3.65, 1.68, 12.05]]}, "run_times": ["search for forms and paths on the learned potential PET-MAD, 40 runs (107 to 161 atoms): 2 to 3,060 s each on 8 vCPUs (AMD EPYC, AMD EPYC 9755, Intel Xeon).", "search for forms and paths on the learned potential PET-MAD, 5 runs (159 to 161 atoms): 22 to 11,297 s each on 16 vCPUs (AMD EPYC, AMD EPYC 9755).", "force constants on the learned potential PET-MAD, from which DFT's optimiser starts, 33 runs (159 to 161 atoms): 55 to 310 s each on 8 vCPUs (AMD EPYC, AMD EPYC 9755, Intel Xeon).", "r²SCAN relaxations of forms, paths and saddles in the DFT code, 47 runs (159 to 161 atoms): 11 to 399 s each on one H100.", "r²SCAN single point, with a search for lower electronic states, in the DFT code, 22 runs (107 to 161 atoms): 40 to 106 s each on one H100.", "PBEsol stresses of the perfect crystal, for its lattice, in the DFT code (1 atoms): 6 s on 16 vCPUs (AMD EPYC).", "PBEsol single point, with a search for lower electronic states, in the DFT code, 12 runs (107 to 161 atoms): 22 to 32 s each on one H100.", "RPBE stresses of the perfect crystal, for its lattice, in the DFT code (1 atoms): 5 s on 16 vCPUs (AMD EPYC).", "RPBE single point, with a search for lower electronic states, in the DFT code, 11 runs (107 to 161 atoms): 24 to 41 s each on one H100.", "RPBE single point, with a search for lower electronic states, in the DFT code (160 atoms): 27 s on one H200.", "r²SCAN relaxations of forms, paths and saddles in the DFT code, 5 runs (107 to 108 atoms): 294 to 668 s each on 8 vCPUs (AMD EPYC 9755).", "r²SCAN single point, with a search for lower electronic states, in the DFT code (108 atoms): 37 s on one H200."]}